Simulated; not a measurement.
{"material": "Pmmn Cu₃Al(100) on P2₁/m ZrS₃(001)", "family": "metals on semiconductors and insulators", "design": {"substrate": "ZrS3", "film": "Cu3Al", "fit": 1}, "method": "One abrupt interface between two stoichiometric slabs in vacuum, at 0 K, with the film strained to the substrate. Indices are on the axes of each space group's standard setting. Each crystal was relaxed beforehand in r²SCAN+rVV10 in VASP. The learned potential PET-MAD ranked its faces and endings, and with D3 chose the arrangement, and but for magnetic metals and some other magnets set the film's thinning and inner displacements and each slab's far face, which DFT holds as they are. r²SCAN+rVV10 in our DFT code (PAW, 480 eV, dipole correction) relaxed up to 6 Å on each side of the interface, and the same atoms of each slab alone, for up to three pairs of endings. The values are those of the pair with the highest work of separation less the cost of its two cuts, which is the potential's less what the bare slabs gain in DFT. Band edges are those of the unstrained bulk crystals in HSE06, plus any spin–orbit shift from r²SCAN in VASP, lined up by the atoms' potentials in each slab's middle, and followed to the interface along any field there.", "check_against_measurements": {"summary": "The barriers were compared with published measurements on 249 pairs, whatever face was measured and with a pair's two barriers related by its measured gap, and were 0.45 eV off for electrons and 0.53 for holes (root mean square), with the largest misses on wide gaps. Their differences between two substrates under one metal beat predicting none, though for electrons only narrowly without the gaps of over 5 eV, but those between two metals on one substrate didn't: they were 0.44 eV off against 0.38, though 70% of those measured at 0.2 eV or more had the right sign. The works were compared with those of 62 pairs, mostly from liquid drops on ceramics or glass and then raised by 28% (the median by which the solid metals' calculated surface energies exceed their liquids' measured surface tensions), and were 0.76 J/m² too high on average, most of all on nitrides, SiC and diamond, and their differences were worse than predicting none (1.04 against 0.54 J/m²). The dipole is unchecked. Where two metals' barriers were calculated to differ by 0.65 eV or more, the measured difference was typically a third of that, so a ranking of metals is the calculation's, and may not hold in real contacts. The 25 electron barriers that were calculated at 0.6 eV or less, with 1.5 eV or more for holes, were 0.5 eV too low on average. About a fifth of the library was added after this comparison: most of its magnets, ordered alloys and semimetals, every crystal of over 24 atoms, and those with Pr, Nd or a noble gas. Eleven electron barriers with those metals, seven of them Cr's, were then 0.77 eV off, or 0.43 without Cr on BN, which was 2.2 eV too low. Three more were stopped unfinished.", "properties": {"electron barrier": {"bar": "missed, with an error in a change of substrate of 0.63 eV, against a bar of 0.40 and 1.31 for predicting no change", "least_change_taken_as_resolved": "0.65 eV"}, "hole barrier": {"bar": "missed, with an error in a change of substrate of 0.80 eV, against a bar of 0.40 and 1.71 for predicting no change", "least_change_taken_as_resolved": "0.8 eV"}}, "failed": {"a barrier's change between two metals on one substrate": "an error of 0.44 eV, against a bar of 0.40 and 0.38 for predicting no change", "work of separation": "an error in a change of 1.04 J/m², against a bar of 0.45 and 0.54 for predicting no change"}}, "known_limit": "Against measurements of liquid metals on crystals with a gap, this method's works of separation did worse than predicting no change. They are those of ideal, clean faces, and can be many times the measured ones, above all on diamond, SiC and nitrides.", "warnings": ["Nothing tests how far the two crystals would react in time, or whether this interface could be grown. Other faces, endings or oxygen contents can give very different values."], "caution": "Some of these results are doubtful; see the notes after them.", "substrate": {"formula": "ZrS3", "space_group": "P2_1/m", "lattice_lengths_A": [5.143, 3.637, 9.022], "face": "(001)", "cells_in_the_ending": 1, "outer_planes_before_relaxing": "S₂, Zr at 1.6 Å, S at 2.5 Å", "on_the_relaxed_bare_face": "each element's outermost atom lies at a depth of 0.0 Å for S and 1.6 Å for Zr", "hse06_gap_eV": 1.97, "r2scan_rvv10_gap_without_spin_orbit_coupling_eV": 1.43, "spin_orbit_coupling_included": true, "bare_ionisation_energy_eV": 6.6, "bare_electron_affinity_eV": 4.64}, "film": {"formula": "Cu3Al", "space_group": "Pmmn", "lattice_lengths_A": [4.175, 5.096, 4.498], "face": "(100)", "cells_in_the_ending": 1, "outer_planes_before_relaxing": "Cu₃Al, Cu₃Al at 2.1 Å", "on_the_relaxed_bare_face": "each element's outermost atom lies at a depth of 0.0 Å for Al and 0.1 Å for Cu", "note": "The lattice lengths are the unstrained crystal's, and the bare levels the strained film's.", "bare_work_function_eV": 4.93}, "fit": "4 cells of Cu₃Al(100) on 5 of ZrS₃(001), with [010] along [100], in 93.5 Å² and 216 atoms; the film is strained by +1.1% and +0.9% in the plane and −0.4% along its normal", "values": {"electron_barrier_eV": 0.2, "hole_barrier_eV": 1.76, "work_of_separation_J_per_m2": 0.79, "shortest_distance_across_A": 2.29, "interface_dipole_eV": 0.09}, "standard_errors": {"electron_barrier_eV": 0.2, "hole_barrier_eV": 0.2, "interface_dipole_eV": 0.2}, "definitions": {"electron_barrier_eV": "The substrate's conduction edge less the Fermi level.", "hole_barrier_eV": "The Fermi level less the substrate's valence edge.", "work_of_separation_J_per_m2": "The energy to part the interface into two relaxed slabs, with the film still strained.", "shortest_distance_across_A": "The shortest distance between an atom of the substrate and one of the film.", "interface_dipole_eV": "How far joining raises the film's levels against the substrate's, from where a common vacuum level puts them.", "standard_errors": "Rough allowances for tied endings, a field in a slab, charge in r²SCAN's bands or a semimetal's gap on the k-mesh. They aren't statistical, and leave out the method's own error."}, "search": ["the learned potential PET-MAD, with D3's dispersion, relaxed 32 placings, and has a work of separation of 1.18 J/m² for this one", "ZrS₃ ends, before relaxing and in one cell of its face, in S₂, Zr at 1.6 Å, S at 2.5 Å", "Cu₃Al ends, before relaxing and in one cell of its face, in Cu₃Al, Cu₃Al at 2.1 Å"], "other_endings": [], "bonding": "shortest distance across 2.29 Å (Cu–S, the film's atom first); contacts within 1.17 times their covalent radii and 0.7 Å of both atoms' shortest: Cu–S 10.7 per nm² at 2.29–2.55 Å, Al–S 4.3 per nm² at 2.35–2.58 Å", "structure": {"cell_A": [[0.0, 5.143, 0.0], [-18.184, 0.0, 0.0], [0.0, 0.0, 50.4]], "symbols": "S S Zr S S Zr S S S S Zr S S Zr S S S S Zr S S Zr S S S S Zr S S Zr S S S S Zr S S Zr S S S S Zr S S Zr S S S S Zr S S Zr S S S S Zr S S Zr S S S S Zr S S Zr S S S S Zr S S Zr S S S S Zr S S Zr S S S S Zr S S Zr S S S S Zr S S Zr S S S S Zr S S Zr S S S S Zr S S Zr S S Cu Cu Cu Al Cu Cu Cu Al Cu Cu Cu Al Cu Cu Cu Al Cu Cu Cu Al Cu Cu Cu Al Cu Cu Cu Al Cu Cu Cu Al Cu Cu Cu Al Cu Cu Cu Al Cu Cu Cu Al Cu Cu Cu Al Cu Cu Cu Al Cu Cu Cu Al Cu Cu Cu Al Cu Cu Cu Al Cu Cu Cu Al Cu Cu Cu Al Cu Cu Cu Al Cu Cu Cu Al Cu Cu Cu Al Cu Cu Cu Al Cu Cu Cu Al Cu Cu Cu Al", "substrate_atoms": 120, "positions_from_the_learned_potential_A": [[-13.64, 5.06, 7.05], [-13.64, 1.98, 7.06], [-11.82, 0.95, 8.63], [-11.82, 3.52, 9.54], [-13.64, 0.94, 10.49], [-13.64, 3.52, 11.4], [-11.82, 2.47, 12.96], [-11.82, 4.54, 12.98], [-13.64, 1.09, 16.0], [-13.64, 3.15, 16.02], [-11.82, 2.11, 17.58], [-11.82, 4.68, 18.48], [-13.64, 2.11, 19.45], [-13.64, 4.68, 20.35], [-11.82, 3.64, 21.91], [-11.82, 0.56, 21.93], [-13.64, 2.25, 24.95], [-13.64, 4.31, 24.97], [-11.82, 3.27, 26.53], [-11.81, 0.68, 27.46], [-13.64, 3.24, 28.37], [-13.62, 0.63, 29.31], [-11.81, 4.44, 30.73], [-11.82, 1.9, 30.73], [-10.0, 5.06, 7.05], [-10.01, 1.98, 7.06], [-8.18, 0.95, 8.63], [-8.18, 3.52, 9.54], [-10.0, 0.94, 10.49], [-10.0, 3.52, 11.4], [-8.18, 2.47, 12.96], [-8.18, 4.54, 12.98], [-10.0, 1.09, 16.0], [-10.0, 3.15, 16.02], [-8.18, 2.11, 17.58], [-8.18, 4.68, 18.48], [-10.0, 2.11, 19.45], [-10.0, 4.68, 20.35], [-8.18, 3.64, 21.91], [-8.18, 0.56, 21.93], [-10.0, 2.25, 24.95], [-10.0, 4.31, 24.97], [-8.18, 3.27, 26.53], [-8.17, 0.7, 27.49], [-9.99, 3.24, 28.38], [-10.01, 0.65, 29.32], [-8.21, 4.49, 30.89], [-8.24, 1.97, 30.91], [-6.36, 5.06, 7.05], [-6.37, 1.98, 7.06], [-4.55, 0.95, 8.63], [-4.55, 3.52, 9.54], [-6.37, 0.94, 10.49], [-6.36, 3.52, 11.4], [-4.55, 2.47, 12.96], [-4.55, 4.54, 12.98], [-6.36, 1.09, 16.0], [-6.36, 3.15, 16.02], [-4.55, 2.11, 17.58], [-4.55, 4.68, 18.48], [-6.36, 2.11, 19.45], [-6.36, 4.68, 20.35], [-4.55, 3.64, 21.91], [-4.55, 0.56, 21.93], [-6.36, 2.25, 24.95], [-6.36, 4.31, 24.97], [-4.55, 3.27, 26.53], [-4.56, 0.73, 27.49], [-6.39, 3.29, 28.4], [-6.38, 0.75, 29.36], [-4.53, 4.58, 30.71], [-4.54, 2.05, 30.8], [-2.73, 5.06, 7.05], [-2.73, 1.98, 7.06], [-0.91, 0.95, 8.63], [-0.91, 3.52, 9.54], [-2.73, 0.94, 10.49], [-2.73, 3.52, 11.4], [-0.91, 2.47, 12.96], [-0.91, 4.54, 12.98], [-2.73, 1.09, 16.0], [-2.73, 3.15, 16.02], [-0.91, 2.11, 17.58], [-0.91, 4.68, 18.48], [-2.73, 2.11, 19.45], [-2.73, 4.68, 20.35], [-0.91, 3.64, 21.91], [-0.91, 0.56, 21.93], [-2.73, 2.25, 24.95], [-2.73, 4.31, 24.97], [-0.91, 3.27, 26.53], [-0.88, 0.72, 27.5], [-2.73, 3.31, 28.38], [-2.72, 0.78, 29.33], [-0.94, 4.55, 30.76], [-0.91, 2.02, 30.82], [-17.27, 5.06, 7.05], [-17.28, 1.98, 7.06], [-15.46, 0.95, 8.63], [-15.46, 3.52, 9.54], [-17.28, 0.94, 10.49], [-17.27, 3.52, 11.4], [-15.46, 2.47, 12.96], [-15.46, 4.54, 12.98], [-17.27, 1.09, 16.0], [-17.27, 3.15, 16.02], [-15.46, 2.11, 17.58], [-15.46, 4.68, 18.48], [-17.27, 2.11, 19.45], [-17.27, 4.68, 20.35], [-15.46, 3.64, 21.91], [-15.46, 0.56, 21.93], [-17.27, 2.25, 24.95], [-17.27, 4.31, 24.97], [-15.46, 3.27, 26.53], [-15.47, 0.69, 27.49], [-17.26, 3.28, 28.41], [-17.25, 0.72, 29.37], [-15.4, 4.47, 30.88], [-15.38, 1.94, 30.88], [-3.46, 5.07, 43.26], [-1.18, 3.78, 43.26], [-1.18, 1.21, 43.26], [-3.46, 2.5, 43.35], [-0.4, 2.5, 41.2], [-2.68, 3.77, 41.2], [-2.68, 1.22, 41.2], [-0.41, 5.07, 41.21], [-3.46, 5.07, 39.14], [-1.19, 3.78, 39.14], [-1.19, 1.21, 39.14], [-3.45, 2.5, 39.15], [-0.41, 2.49, 37.1], [-2.67, 3.8, 37.09], [-2.68, 1.22, 37.1], [-0.4, 5.07, 37.09], [-3.46, 5.11, 35.03], [-1.16, 3.77, 35.04], [-1.19, 1.19, 35.06], [-3.46, 2.52, 35.08], [-0.4, 2.44, 33.04], [-2.67, 3.84, 33.09], [-2.66, 1.3, 33.05], [-0.4, 5.06, 32.99], [-8.01, 5.07, 43.26], [-5.73, 3.78, 43.26], [-5.73, 1.21, 43.26], [-8.01, 2.5, 43.35], [-4.95, 2.5, 41.2], [-7.23, 3.77, 41.2], [-7.22, 1.22, 41.2], [-4.96, 5.07, 41.21], [-8.0, 5.07, 39.14], [-5.73, 3.78, 39.14], [-5.73, 1.21, 39.14], [-8.0, 2.5, 39.15], [-4.97, 2.5, 37.09], [-7.22, 3.79, 37.08], [-7.22, 1.22, 37.09], [-4.96, 5.07, 37.07], [-8.01, 5.1, 35.02], [-5.73, 3.77, 34.99], [-5.75, 1.21, 35.01], [-8.01, 2.52, 35.06], [-4.92, 2.46, 33.02], [-7.18, 3.85, 33.02], [-7.2, 1.29, 32.99], [-4.93, 5.07, 32.97], [-12.55, 5.07, 43.26], [-10.28, 3.78, 43.26], [-10.27, 1.21, 43.26], [-12.55, 2.5, 43.35], [-9.49, 2.5, 41.2], [-11.77, 3.77, 41.2], [-11.77, 1.22, 41.2], [-9.5, 5.07, 41.21], [-12.55, 5.07, 39.14], [-10.28, 3.78, 39.14], [-10.28, 1.21, 39.14], [-12.54, 2.5, 39.15], [-9.51, 2.48, 37.08], [-11.77, 3.78, 37.07], [-11.77, 1.21, 37.08], [-9.51, 5.05, 37.07], [-12.53, 5.07, 35.01], [-10.29, 3.73, 34.98], [-10.3, 1.17, 34.99], [-12.55, 2.49, 35.02], [-9.48, 2.37, 33.0], [-11.78, 3.81, 32.96], [-11.79, 1.22, 32.94], [-9.49, 4.97, 32.98], [-17.1, 5.07, 43.26], [-14.82, 3.78, 43.26], [-14.82, 1.21, 43.26], [-17.1, 2.5, 43.35], [-14.04, 2.5, 41.2], [-16.32, 3.77, 41.2], [-16.31, 1.22, 41.2], [-14.05, 5.07, 41.21], [-17.09, 5.07, 39.14], [-14.83, 3.78, 39.14], [-14.83, 1.21, 39.14], [-17.09, 2.5, 39.15], [-14.04, 2.48, 37.08], [-16.32, 3.79, 37.08], [-16.31, 1.21, 37.09], [-14.04, 5.05, 37.08], [-17.07, 5.09, 35.0], [-14.83, 3.74, 35.03], [-14.83, 1.16, 35.03], [-17.08, 2.5, 35.03], [-14.06, 2.38, 33.02], [-16.35, 3.82, 33.02], [-16.33, 1.25, 32.97], [-14.07, 4.96, 33.0]], "relaxed_positions_A": [[-13.64, 5.06, 7.05], [-13.64, 1.98, 7.06], [-11.82, 0.95, 8.63], [-11.82, 3.52, 9.54], [-13.64, 0.94, 10.49], [-13.64, 3.52, 11.4], [-11.82, 2.47, 12.96], [-11.82, 4.54, 12.98], [-13.64, 1.09, 16.0], [-13.64, 3.15, 16.02], [-11.82, 2.11, 17.58], [-11.82, 4.68, 18.48], [-13.64, 2.11, 19.45], [-13.64, 4.68, 20.35], [-11.82, 3.64, 21.91], [-11.82, 0.56, 21.93], [-13.64, 2.25, 24.95], [-13.64, 4.31, 24.97], [-11.82, 3.27, 26.53], [-11.81, 0.68, 27.44], [-13.65, 3.23, 28.36], [-13.62, 0.62, 29.32], [-11.82, 4.41, 30.7], [-11.82, 1.87, 30.71], [-10.0, 5.06, 7.05], [-10.01, 1.98, 7.06], [-8.18, 0.95, 8.63], [-8.18, 3.52, 9.54], [-10.0, 0.94, 10.49], [-10.0, 3.52, 11.4], [-8.18, 2.47, 12.96], [-8.18, 4.54, 12.98], [-10.0, 1.09, 16.0], [-10.0, 3.15, 16.02], [-8.18, 2.11, 17.58], [-8.18, 4.68, 18.48], [-10.0, 2.11, 19.45], [-10.0, 4.68, 20.35], [-8.18, 3.64, 21.91], [-8.18, 0.56, 21.93], [-10.0, 2.25, 24.95], [-10.0, 4.31, 24.97], [-8.18, 3.27, 26.53], [-8.17, 0.7, 27.48], [-9.99, 3.23, 28.37], [-10.01, 0.62, 29.33], [-8.21, 4.5, 30.87], [-8.26, 1.97, 30.89], [-6.36, 5.06, 7.05], [-6.37, 1.98, 7.06], [-4.55, 0.95, 8.63], [-4.55, 3.52, 9.54], [-6.37, 0.94, 10.49], [-6.36, 3.52, 11.4], [-4.55, 2.47, 12.96], [-4.55, 4.54, 12.98], [-6.36, 1.09, 16.0], [-6.36, 3.15, 16.02], [-4.55, 2.11, 17.58], [-4.55, 4.68, 18.48], [-6.36, 2.11, 19.45], [-6.36, 4.68, 20.35], [-4.55, 3.64, 21.91], [-4.55, 0.56, 21.93], [-6.36, 2.25, 24.95], [-6.36, 4.31, 24.97], [-4.55, 3.27, 26.53], [-4.57, 0.73, 27.48], [-6.39, 3.3, 28.4], [-6.39, 0.76, 29.39], [-4.52, 4.61, 30.69], [-4.54, 2.08, 30.77], [-2.73, 5.06, 7.05], [-2.73, 1.98, 7.06], [-0.91, 0.95, 8.63], [-0.91, 3.52, 9.54], [-2.73, 0.94, 10.49], [-2.73, 3.52, 11.4], [-0.91, 2.47, 12.96], [-0.91, 4.54, 12.98], [-2.73, 1.09, 16.0], [-2.73, 3.15, 16.02], [-0.91, 2.11, 17.58], [-0.91, 4.68, 18.48], [-2.73, 2.11, 19.45], [-2.73, 4.68, 20.35], [-0.91, 3.64, 21.91], [-0.91, 0.56, 21.93], [-2.73, 2.25, 24.95], [-2.73, 4.31, 24.97], [-0.91, 3.27, 26.53], [-0.88, 0.73, 27.48], [-2.72, 3.32, 28.36], [-2.72, 0.81, 29.33], [-0.93, 4.6, 30.72], [-0.9, 2.07, 30.78], [-17.27, 5.06, 7.05], [-17.28, 1.98, 7.06], [-15.46, 0.95, 8.63], [-15.46, 3.52, 9.54], [-17.28, 0.94, 10.49], [-17.27, 3.52, 11.4], [-15.46, 2.47, 12.96], [-15.46, 4.54, 12.98], [-17.27, 1.09, 16.0], [-17.27, 3.15, 16.02], [-15.46, 2.11, 17.58], [-15.46, 4.68, 18.48], [-17.27, 2.11, 19.45], [-17.27, 4.68, 20.35], [-15.46, 3.64, 21.91], [-15.46, 0.56, 21.93], [-17.27, 2.25, 24.95], [-17.27, 4.31, 24.97], [-15.46, 3.27, 26.53], [-15.47, 0.7, 27.47], [-17.25, 3.29, 28.4], [-17.24, 0.75, 29.39], [-15.4, 4.49, 30.85], [-15.36, 1.96, 30.86], [-3.47, 5.05, 43.28], [-1.2, 3.76, 43.28], [-1.2, 1.2, 43.28], [-3.47, 2.48, 43.37], [-0.41, 2.48, 41.22], [-2.69, 3.76, 41.23], [-2.69, 1.2, 41.23], [-0.42, 5.05, 41.24], [-3.47, 5.05, 39.17], [-1.2, 3.77, 39.17], [-1.2, 1.19, 39.17], [-3.46, 2.48, 39.17], [-0.42, 2.48, 37.11], [-2.67, 3.78, 37.1], [-2.68, 1.21, 37.1], [-0.4, 5.05, 37.1], [-3.49, 5.09, 35.05], [-1.19, 3.75, 35.06], [-1.2, 1.17, 35.06], [-3.5, 2.5, 35.1], [-0.41, 2.42, 33.01], [-2.67, 3.8, 33.11], [-2.66, 1.26, 33.07], [-0.4, 5.02, 32.98], [-8.02, 5.05, 43.28], [-5.74, 3.76, 43.28], [-5.74, 1.2, 43.28], [-8.02, 2.48, 43.37], [-4.96, 2.48, 41.22], [-7.24, 3.76, 41.23], [-7.24, 1.2, 41.23], [-4.97, 5.05, 41.24], [-8.01, 5.05, 39.17], [-5.75, 3.77, 39.17], [-5.75, 1.19, 39.17], [-8.01, 2.48, 39.17], [-4.99, 2.48, 37.11], [-7.22, 3.78, 37.09], [-7.23, 1.21, 37.09], [-4.97, 5.05, 37.09], [-8.03, 5.1, 35.03], [-5.75, 3.75, 35.01], [-5.77, 1.18, 35.01], [-8.03, 2.52, 35.07], [-4.91, 2.44, 33.0], [-7.18, 3.85, 33.02], [-7.2, 1.29, 32.98], [-4.93, 5.04, 32.96], [-12.56, 5.05, 43.28], [-10.29, 3.76, 43.28], [-10.29, 1.2, 43.28], [-12.56, 2.48, 43.37], [-9.51, 2.48, 41.22], [-11.78, 3.76, 41.23], [-11.78, 1.2, 41.23], [-9.51, 5.05, 41.24], [-12.56, 5.05, 39.17], [-10.29, 3.77, 39.17], [-10.29, 1.19, 39.17], [-12.55, 2.48, 39.17], [-9.52, 2.47, 37.08], [-11.76, 3.77, 37.09], [-11.77, 1.21, 37.09], [-9.51, 5.04, 37.07], [-12.55, 5.08, 35.02], [-10.32, 3.73, 34.98], [-10.32, 1.17, 34.98], [-12.58, 2.51, 35.02], [-9.48, 2.4, 32.99], [-11.78, 3.83, 32.93], [-11.78, 1.27, 32.93], [-9.48, 4.98, 32.97], [-17.11, 5.05, 43.28], [-14.83, 3.76, 43.28], [-14.83, 1.2, 43.28], [-17.11, 2.48, 43.37], [-14.05, 2.48, 41.22], [-16.33, 3.76, 41.23], [-16.33, 1.2, 41.23], [-14.06, 5.05, 41.24], [-17.11, 5.05, 39.17], [-14.84, 3.77, 39.17], [-14.84, 1.19, 39.17], [-17.1, 2.48, 39.17], [-14.06, 2.47, 37.09], [-16.32, 3.77, 37.1], [-16.31, 1.22, 37.1], [-14.04, 5.04, 37.08], [-17.1, 5.09, 35.03], [-14.86, 3.74, 35.04], [-14.86, 1.15, 35.03], [-17.12, 2.5, 35.04], [-14.06, 2.39, 33.01], [-16.35, 3.81, 33.01], [-16.33, 1.26, 32.97], [-14.06, 4.97, 33.0]], "largest_force_eV_per_A": 0.037}, "notes_on_the_results": {"warnings": ["The Fermi level has reached r²SCAN's own conduction band, whose carriers hold it back, so the barriers are less sure. The edges are read just behind the relaxed atoms."]}, "run_times": ["structure search with the learned potential PET-MAD and D3 (216 atoms): 295 s on 16 vCPUs (AMD EPYC).", "r²SCAN+rVV10 potentials and edges of a bulk crystal in our DFT code (8 atoms): 8 s on 16 vCPUs (AMD EPYC).", "HSE06 band edges of a bulk crystal in our DFT code (8 atoms): 9 s on 16 vCPUs (AMD EPYC).", "r²SCAN+rVV10 relaxation of a slab in our DFT code, 3 runs (96 to 216 atoms): 167 to 1,348 s each on 16 vCPUs (Intel Xeon).", "r²SCAN+rVV10 single point of a slab in our DFT code (216 atoms): 386 s on 60 vCPUs (Intel Xeon).", "r²SCAN+rVV10 single point of a slab in our DFT code, 2 runs (96 to 120 atoms): 123 to 153 s each on 16 vCPUs (Intel Xeon)."]}